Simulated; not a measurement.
{"title": "Diffusion of Cl through WC, as an interstitial", "series": ["Cl in conducting carbides, between the sites", "Light impurities in WC, between the sites"], "method": "Plane-wave PAW DFT in VASP 6.6.1, in a neutral periodic cell of the ideal crystal, of fixed size, with no spin–orbit coupling. The supercells have no spin, though PBEsol tested the guest's main structures for a moment. The learned potentials PET-OMat-S 1.0 and PET-MAD-S 1.6 proposed structures and shaped the optimiser's steps, and give none of the values. r²SCAN relaxed them with quicker settings: a coarse 2×2×2 k-mesh, a smearing of 0.2 eV, a cutoff of 400 eV, and softer PAW datasets, some with fewer semicore shells. Those also gave the guest's force constants, by central differences with the host held still. Its final energies are single points at 500 eV, with the recommended or harder datasets, on a 5×5×5 mesh in the coarse mesh's density (Harris's energy), extrapolated from a smearing of 0.1 eV to none. For those each structure was given any symmetry that it had within 0.1 Å, and stretched to those datasets' lattice, which was relaxed at 800 eV. r²SCAN+rVV10, PBEsol and RPBE gave single points at those structures on the coarse mesh, stretched to each one's own lattice (for r²SCAN+rVV10 only to first order, by the pressure), and take r²SCAN's correction for the mesh and its force constants. Each relaxed its own gases and elements.", "search": "Between them the potentials found 28 forms and tried 191 paths. r²SCAN's runs on those that could matter numbered 48 for single points, 5 for relaxations and 3 for searches for saddles. Each new saddle that converged was followed down to its ends. Twenty random cases were searched again, harder and from another seed but with the same potentials. They gave no path that was over 0.02 eV (1%) lower. The guest may push out a host atom that stays near, but the crystal has no other defect. In a real film, grain boundaries are often much faster than the lattice.", "definitions": "A migration barrier is the highest saddle of the lowest path found on which the guest can travel without end in those directions, over its lowest form. Directions are on the conventional cell's three axes. The diffusivity is a lone interstitial's, from harmonic transition-state theory for each hop found, summed over the crystal's network of them. It counts only the guest's own vibrations, and leaves out the host's, tunnelling, recrossing, expansion, melting and changes of phase. The theory fails where a barrier is under a few kT, and an error of 0.1 eV is 0.75 decades at 400 °C. The activation energy and D₀ are those of the tangent to ln D against 1/kT. The permeability is the interstitials' steady flux times a film's thickness, with 1 bar of each named gas on one side and no guest on the other. It assumes a dilute solution, surfaces in equilibrium with the gases, and that no compound of the guest forms, so under a reactive gas it's only a coefficient, to be scaled down to the guest's real activity. A relaxation volume is the defect's swelling of the crystal at a fixed shape: the rise in the cell's pressure times its volume, over the bulk modulus for an even scaling of the perfect crystal. A free crystal's can differ much where the crystal is anisotropic or its atoms shift under pressure, and a small one even in sign. The strain energy is roughly what the even swelling would release, and hasn't been taken off.", "known_errors": "We found no sound measurement for this sort of guest and host, so these values are unchecked. In tests, a still finer mesh moved barriers by up to 0.04 eV (3%) in eight cases, harder datasets at 600 eV by up to 0.01 eV (1%) in six, and a self-consistent density by as much in five. The fine mesh's own correction can be 0.2 eV (about 10%), so the path that the coarse one chose may not be quite the lowest. The cell's size wasn't tested. Relaxation volumes come from the coarse mesh, and were up to 12% off for five interstitials, and probably about 20% for copper's vacancy, though one doubtful test gave 50%. A hop that seemed to lie well under the highest had only one single point, which can miss its top.", "doubts": ["Some of these results are doubtful; see the notes after them."], "host": {"name": "WC", "structure": "WC type", "space_group": "P-6m2 (187)", "r²SCAN lattice constants, Å": [2.917, 2.917, 2.839], "r²SCAN bulk modulus, under a uniform stretch with no relaxation, GPa": 405, "supercell": "128 sites, about 11 Å or more from their images", "formation energy, eV per atom": {"r²SCAN": -0.21, "r²SCAN+rVV10": -0.21, "PBEsol": -0.23, "RPBE": -0.19}, "r²SCAN mean Bader charges, e": {"W": 1.43, "C": -1.43}}, "traps": "In r²SCAN, the C vacancy binds this guest by 7.85 eV. In r²SCAN, the W vacancy binds this guest by 6.61 eV. That vacancy isn't a plain one: with the guest a host atom leaves its site. With vacancies in equilibrium, r²SCAN has at most about 10^-39 of the guests as interstitials at 400 °C. So a measured diffusivity would be that much lower, unless the guest moves faster with vacancies, which wasn't calculated. Such traps lower the effective diffusivity, but not the steady permeation by interstitials.", "values": {"migration barrier in all three dimensions, eV": {"static": {"r²SCAN": 4.91, "r²SCAN+rVV10": 4.91, "PBEsol": 4.73, "RPBE": 4.52}, "with zero-point energies": {"r²SCAN": 4.9, "r²SCAN+rVV10": 4.9, "PBEsol": 4.72, "RPBE": 4.51}}, "agreement": "r²SCAN, r²SCAN+rVV10, PBEsol and RPBE put the lowest static barrier from 4.52 to 4.91 eV, a spread of 8% of r²SCAN's value.", "diffusivity in the fastest direction": {"direction, in r²SCAN at 400 °C": "All lie within 0.2 decades.", "log₁₀ D, with D in m²/s": {"100 °C": {"r²SCAN": -72.8, "r²SCAN+rVV10": -72.9, "PBEsol": -70.4, "RPBE": -67.6}, "400 °C": {"r²SCAN": -43.3, "r²SCAN+rVV10": -43.4, "PBEsol": -42.0, "RPBE": -40.4}, "800 °C": {"r²SCAN": -29.7, "r²SCAN+rVV10": -29.7, "PBEsol": -28.8, "RPBE": -27.9}}, "activation energy at 400 °C, eV": {"r²SCAN": 4.9, "r²SCAN+rVV10": 4.9, "PBEsol": 4.72, "RPBE": 4.51}, "log₁₀ D₀ at 400 °C, with D₀ in m²/s": {"r²SCAN": -6.7, "r²SCAN+rVV10": -6.7, "PBEsol": -6.6, "RPBE": -6.7}}, "diffusivity in the slowest direction": {"direction, in r²SCAN at 400 °C": "All lie within 0.2 decades.", "log₁₀ D, with D in m²/s": {"100 °C": {"r²SCAN": -73.0, "r²SCAN+rVV10": -73.1, "PBEsol": -70.6, "RPBE": -67.7}, "400 °C": {"r²SCAN": -43.5, "r²SCAN+rVV10": -43.5, "PBEsol": -42.1, "RPBE": -40.6}, "800 °C": {"r²SCAN": -29.8, "r²SCAN+rVV10": -29.9, "PBEsol": -29.0, "RPBE": -28.0}}, "activation energy at 400 °C, eV": {"r²SCAN": 4.9, "r²SCAN+rVV10": 4.9, "PBEsol": 4.72, "RPBE": 4.51}, "log₁₀ D₀ at 400 °C, with D₀ in m²/s": {"r²SCAN": -6.8, "r²SCAN+rVV10": -6.8, "PBEsol": -6.8, "RPBE": -6.8}}, "log₁₀ of the permeability in the fastest direction, in atoms m⁻¹ s⁻¹": {"under Cl₂": {"100 °C": {"r²SCAN": -164.8, "r²SCAN+rVV10": -162.7, "PBEsol": -157.1, "RPBE": -162.3}, "400 °C": {"r²SCAN": -83.4, "r²SCAN+rVV10": -82.3, "PBEsol": -79.2, "RPBE": -82.1}, "800 °C": {"r²SCAN": -45.7, "r²SCAN+rVV10": -44.9, "PBEsol": -43.0, "RPBE": -44.8}}, "under HCl and H₂": {"100 °C": {"r²SCAN": -178.1, "r²SCAN+rVV10": -175.9, "PBEsol": -169.9, "RPBE": -174.8}, "400 °C": {"r²SCAN": -91.0, "r²SCAN+rVV10": -89.8, "PBEsol": -86.5, "RPBE": -89.2}, "800 °C": {"r²SCAN": -50.5, "r²SCAN+rVV10": -49.8, "PBEsol": -47.7, "RPBE": -49.4}}}}, "the lowest form, in r²SCAN": {"form": "The guest is on a site of C, 0.05 Å from its centre. Site with no atom of its own within 0.7 Å: C (2.8 Å from the guest). An atom of C (2.8 Å from the guest) lies off the sites, or shares one. An atom of C (2.8 Å from the guest) lies off the sites, or shares one.", "guest's nearest atoms' distances, Å": {"W": [2.33, 2.33, 2.35, 2.36, 2.36, 2.36], "C": [2.84, 2.84, 2.88, 2.92, 2.92, 2.96, 2.96, 2.96, 2.96]}, "guest's Bader charge, e": -0.85, "guest's Bader volume, Å³": 12.4, "quanta of the guest's vibrations, meV": [50, 52, 53], "relaxation volume, Å³": 16.3, "strain energy of the fixed cell, eV": 0.25, "atoms around the guest (x y z from it, Å)": "W -1.54 0.85 -1.53; W 1.54 0.85 -1.53; W 0.00 -1.79 -1.52; W 0.00 -1.88 1.42; W -1.68 0.89 1.40; W 1.68 0.89 1.40; C -0.65 -0.21 2.76; C 0.65 -0.21 2.76; C 0.00 -0.03 -2.88; C -1.48 2.51 -0.06; C 1.48 2.51 -0.06; C 2.96 -0.02 -0.06; C -2.96 -0.02 -0.06; C 1.46 -2.58 -0.05; C -1.46 -2.58 -0.05"}, "the highest saddle for travel in all three dimensions, in r²SCAN": {"on a hop in which": "an atom of C moves 2.17 Å and the guest moves 1.99 Å", "form": "The guest lies 1.64 Å from the nearest site, which is one of C.", "guest's nearest atoms' distances, Å": {"C": [2.08, 2.11, 2.2, 2.69], "W": [2.08, 2.13, 2.19, 2.54]}, "guest's Bader charge, e": -0.66, "guest's Bader volume, Å³": 10.5, "quanta of the guest's vibrations across the path, meV": [60, 78], "relaxation volume, Å³": 18.8, "strain energy of the fixed cell, eV": 0.33, "atoms around the guest (x y z from it, Å)": "C 1.91 0.40 -0.73; W -0.19 1.87 0.89; C -1.84 0.70 -0.75; W 1.61 -1.17 0.77; W -1.74 -1.11 0.75; C -0.12 -2.06 -0.77; W -0.14 1.49 -2.06; C 1.40 0.70 2.19; W 1.40 -1.11 -2.13; C -1.62 0.70 2.20; W -1.60 -1.05 -2.11; C -0.10 -1.88 2.16; C -0.12 3.22 -0.68; W 2.85 1.52 0.78"}, "path": {"about": "These hops can be repeated without end, with any steps between forms that differ by under 0.35 Å, which are taken to have no barrier and aren't listed. Energies here are r²SCAN's with the quicker settings, which can be 0.1 eV or more off, over form A, which is the lowest. A form with no energy wasn't fully relaxed in DFT, and its shape may be a learned potential's.", "forms": {"A": {"energy, eV": 0.0, "form": "The guest is on a site of C, 0.05 Å from its centre. Site with no atom of its own within 0.7 Å: C (2.8 Å from the guest). An atom of C (2.8 Å from the guest) lies off the sites, or shares one. An atom of C (2.8 Å from the guest) lies off the sites, or shares one.", "guest's nearest atoms' distances, Å": {"W": [2.33, 2.33, 2.35, 2.36, 2.36, 2.36], "C": [2.84, 2.84, 2.88, 2.92, 2.92, 2.96, 2.96, 2.96, 2.96]}}, "B": {"energy, eV": 0.14, "form": "The guest is on a site of C, 0.05 Å from its centre. Site with no atom of its own within 0.7 Å: C (2.8 Å from the guest). An atom of C (2.9 Å from the guest) lies off the sites, or shares one. An atom of C (2.9 Å from the guest) lies off the sites, or shares one.", "guest's nearest atoms' distances, Å": {"W": [2.33, 2.34, 2.34, 2.35, 2.35, 2.36], "C": [2.86, 2.88, 2.89, 2.93, 2.93, 2.95, 2.95, 2.97, 2.97]}}, "C": {"energy, eV": null, "form": "The guest is on a site of C, 0.09 Å from its centre. Site with no atom of its own within 0.7 Å: C (2.8 Å from the guest). An atom of C (2.8 Å from the guest) lies off the sites, or shares one. An atom of C (2.8 Å from the guest) lies off the sites, or shares one.", "guest's nearest atoms' distances, Å": {"W": [2.34, 2.34, 2.34, 2.34, 2.35, 2.35], "C": [2.8, 2.82, 2.91, 2.93, 2.93, 2.94, 2.94, 2.98, 2.99]}}, "D": {"energy, eV": null, "form": "The guest is on a site of C, 0.04 Å from its centre. Site with no atom of its own within 0.7 Å: C (3.0 Å from the guest). An atom of C (2.6 Å from the guest) lies off the sites, or shares one. An atom of C (3.2 Å from the guest) lies off the sites, or shares one.", "guest's nearest atoms' distances, Å": {"W": [2.28, 2.28, 2.31, 2.32, 2.34, 2.34], "C": [2.59, 2.85, 2.85, 2.89, 2.9, 2.92]}}, "E": {"energy, eV": 0.22, "form": "The guest is on a site of C, 0.02 Å from its centre. Site with no atom of its own within 0.7 Å: C (2.9 Å from the guest). An atom of C (2.8 Å from the guest) lies off the sites, or shares one. An atom of C (3.4 Å from the guest) lies off the sites, or shares one.", "guest's nearest atoms' distances, Å": {"W": [2.31, 2.31, 2.32, 2.32, 2.33, 2.33], "C": [2.84, 2.85, 2.85, 2.93, 2.94, 2.94, 2.96, 2.98]}}, "F": {"energy, eV": null, "form": "The guest is on a site of C, 0.12 Å from its centre. Site with no atom of its own within 0.7 Å: C (3.0 Å from the guest). An atom of C (2.4 Å from the guest) lies off the sites, or shares one. An atom of C (3.7 Å from the guest) lies off the sites, or shares one.", "guest's nearest atoms' distances, Å": {"W": [2.26, 2.26, 2.31, 2.31, 2.33, 2.33], "C": [2.4, 2.81, 2.86, 2.87, 2.88, 2.89]}}, "G": {"energy, eV": null, "form": "The guest lies 1.7 Å from the nearest site, which is one of W.", "guest's nearest atoms' distances, Å": {"W": [2.05, 2.05, 2.05], "C": [2.22, 2.22, 2.22, 2.43, 2.43, 2.43]}}}, "hops": [{"from": "A", "to": "B", "top, eV": null, "note": "No saddle was shown to join these forms. The path is a learned potential's or a straight one, which DFT checked only by single points."}, {"from": "C", "to": "D", "top, eV": null, "note": "No saddle was shown to join these forms. The path is a learned potential's or a straight one, which DFT checked only by single points."}, {"from": "D", "to": "E", "top, eV": null, "note": "No saddle was shown to join these forms. The path is a learned potential's or a straight one, which DFT checked only by single points."}, {"from": "E", "to": "F", "top, eV": null, "note": "No saddle was shown to join these forms. The path is a learned potential's or a straight one, which DFT checked only by single points."}, {"from": "F", "to": "G", "in which": "an atom of C moves 2.17 Å and the guest moves 1.99 Å", "top, eV": 4.92}, {"from": "G", "to": "F", "in which": "an atom of C moves 2.17 Å and the guest moves 1.99 Å", "top, eV": 4.92}, {"from": "F", "to": "E", "top, eV": null, "note": "No saddle was shown to join these forms. The path is a learned potential's or a straight one, which DFT checked only by single points."}, {"from": "E", "to": "D", "top, eV": null, "note": "No saddle was shown to join these forms. The path is a learned potential's or a straight one, which DFT checked only by single points."}, {"from": "D", "to": "C", "top, eV": null, "note": "No saddle was shown to join these forms. The path is a learned potential's or a straight one, which DFT checked only by single points."}, {"from": "B", "to": "A", "top, eV": null, "note": "No saddle was shown to join these forms. The path is a learned potential's or a straight one, which DFT checked only by single points."}]}, "notes_on_the_results": {"doubts": ["The fixed cell holds 0.25 eV of strain with the lowest interstitial, and in a larger one its energy would probably be lower by half of that or more.", "The fixed cell holds 0.33 eV of strain with the highest saddle, and in a larger one its energy would probably be lower by half of that or more.", "So high a barrier has many rival paths, and may be too high."]}, "run_times": ["a perfect crystal, relaxed in r²SCAN in VASP, 4 runs (1 to 2 atoms): 68 to 289 s each on 32 vCPUs (AMD EPYC, Intel Xeon).", "a perfect crystal, relaxed in PBEsol in VASP, 3 runs (1 to 2 atoms): 49 to 114 s each on 32 vCPUs (AMD EPYC).", "a perfect crystal, relaxed in RPBE in VASP, 3 runs (1 to 2 atoms): 35 to 168 s each on 32 vCPUs (AMD EPYC, Intel Xeon).", "a perfect crystal, relaxed in r²SCAN+rVV10 in VASP, 3 runs (1 to 2 atoms): 68 to 114 s each on 32 vCPUs (AMD EPYC).", "a reference gas, relaxed in r²SCAN in VASP, with its vibrations, 3 runs (2 atoms): 197 to 272 s each on 16 vCPUs (AMD EPYC).", "a reference gas, relaxed in PBEsol in VASP, with its vibrations, 3 runs (2 atoms): 118 to 195 s each on 16 vCPUs (AMD EPYC).", "a reference gas, relaxed in RPBE in VASP, with its vibrations, 3 runs (2 atoms): 90 to 118 s each on 16 vCPUs (AMD EPYC).", "a reference gas, relaxed in r²SCAN+rVV10 in VASP, with its vibrations, 3 runs (2 atoms): 550 to 918 s each on 16 vCPUs (AMD EPYC).", "single points in r²SCAN and r²SCAN+rVV10 in VASP, with Bader charges by critic2, and r²SCAN's levels on the fine mesh, 4 runs (128 to 129 atoms): 3,180 to 7,638 s each on 32 vCPUs (AMD EPYC).", "a PBEsol single point in VASP, on the coarse mesh, 4 runs (128 to 129 atoms): 614 to 929 s each on 16 vCPUs (AMD EPYC, Intel Xeon).", "a RPBE single point in VASP, on the coarse mesh, 4 runs (128 to 129 atoms): 769 to 1,200 s each on 16 vCPUs (AMD EPYC, Intel Xeon).", "a search for forms and paths with the learned potential PET-OMat-S 1.0, which only proposes structures (129 atoms): 1,900 s on 8 vCPUs (AMD EPYC).", "a search for forms and paths with the learned potential PET-MAD-S 1.6, which only proposes structures (129 atoms): 6,326 s on 8 vCPUs (AMD EPYC).", "the choice of the next runs, with any further paths from the learned potential PET-OMat-S 1.0, 7 runs: 3 to 7 s each on 4 vCPUs (AMD EPYC, Intel Xeon).", "a r²SCAN single point in VASP, to screen a proposed structure, 48 runs (129 atoms): 515 to 1,441 s each on 16 vCPUs (AMD EPYC, Intel Xeon).", "a r²SCAN relaxation in VASP, with the guest's force constants, 5 runs (129 atoms): 1,641 to 4,662 s each on 32 vCPUs (AMD EPYC, Intel Xeon).", "a r²SCAN search for a saddle in VASP, with the guest's force constants and a descent to its ends, 2 runs (129 atoms): 1,639 to 8,896 s each on 32 vCPUs (AMD EPYC).", "a r²SCAN search for a saddle in VASP, from an elastic band, with the guest's force constants and a descent to its ends (129 atoms): 17,953 s on 32 vCPUs (AMD EPYC).", "PBEsol single points in VASP, with and without spin, 2 runs (129 atoms): 1,431 to 1,527 s each on 16 vCPUs (AMD EPYC, Intel Xeon)."]}